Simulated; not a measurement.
{"formula": "CeRuS3", "space_group": "Pnma", "property": "effective masses", "method": {"name": "r²SCAN without spin–orbit coupling or phonons, as the bare bands' conductivity masses, averaged over each edge's carriers at 300 K", "program": "The DFT code and BoltzTraP2 26.3.1"}, "notes": ["A carrier's mass is the harmonic mean over directions.", "The distance to the next band is the least at one k-point, among the states within 0.1 eV of the edge.", "Spin–orbit coupling splits a degenerate valence top, and can make the holes' density-of-states mass lighter.", "Coordinates of k are in the reciprocal axes of the conventional cell.", "The remaining notes are on the crystal's structure and ground state.", "r²SCAN leaves the 4f electron of trivalent Ce at the Fermi level, which can make an insulator a metal. A partly filled 4f shell has several states in r²SCAN, and a calculation can end in one that is up to 0.1 eV per atom above the lowest."], "caution": "Some of these results are doubtful; see the notes after them.", "structure": {"cell": {"a": 6.936, "b": 8.907, "c": 6.008}, "sites": [["Ce", "4c", 0.1152, 0.25, 0.4371], ["Ru", "4a", 0, 0, 0], ["S", "4c", 0.463, 0.25, 0.6397], ["S", "8d", 0.1856, 0.5544, 0.6591]], "relaxed_in": "r²SCAN", "starting_structure": "a guess, made by putting other elements into another crystal's structure, and relaxing or resizing it with learned potentials"}, "values": {"electron_mass_mₑ": 27, "electron_masses_by_direction_mₑ": {"along a": 24, "along c": 26, "along b": 30}, "electron_density_of_states_mass_mₑ": 32, "effective_density_of_conduction_states_at_300_K_per_cm3": 4.6e+21, "conduction_bottom_at": "near k = (0.04, 0.43, 0.15)", "distance_to_the_next_conduction_band_eV": 0.0, "hole_mass_mₑ": 1.8, "hole_masses_by_direction_mₑ": {"along b": 1.2, "along a": 2.0, "along c": 2.6}, "hole_density_of_states_mass_mₑ": 3.2, "effective_density_of_valence_states_at_300_K_per_cm3": 1.4e+20, "valence_top_at": "zone-boundary point k = (0.5, 0, 0.5)", "distance_to_the_next_valence_band_eV": 0.0}, "ground_state": {"method": "r²SCAN", "program": "dft", "energy_above_hull_meV_per_atom": 88, "magnetic_order": "none"}, "notes_on_the_results": {"notes": ["Two bands meet at the conduction bottom, to within 5 meV.", "Two bands meet at the valence top, to within 5 meV.", "HSE06 puts the conduction bottom at Γ, so the electrons' masses may differ from these.", "The gap of these bands, 0.37 eV, is well under HSE06's with spin–orbit coupling, 0.97, so their edges may be other states than the real ones, or have other shapes.", "The conduction band may be cerium's 4f, which r²SCAN misplaces.", "The remaining notes are on the crystal's structure and ground state.", "In r²SCAN, a gap as narrow as this crystal's is often half the real one, or less.", "Its Ce comes out tetravalent, with no moment, which is doubtful in a compound without N, O, F or Cl: in our tests Ce was trivalent in all 30 such compounds that had a gap and a measured structure, though most of their formulas ask for that. So the real crystal, if it exists, may have moments on Ce, and then a narrower gap or none, whatever the method's usual error."], "on_the_method": {"known_error": "We have no test on bands as narrow as its electrons', whose masses depend strongly on the functional, and whose real carriers often hop as small polarons."}}, "run_times": {"this_property": ["r²SCAN single point with band energies, 6 runs (20 atoms, 72 k-points): from 7 s (bands at 36 k-points) to 26 s (bands at 320 k-points) on 16 vCPUs (AMD EPYC), summing to 1.7 min.", "r²SCAN single point with band energies (20 atoms, 72 k-points, bands at 1 k-point): 9 s on 4 vCPUs (AMD EPYC).", "BoltzTraP2, band interpolation and Boltzmann transport (20 atoms, 32 bands, 575 irreducible k-points): 24 s on 4 vCPUs (Intel Xeon).", "Together these used 29 vCPU-minutes."]}}